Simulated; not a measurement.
{"what": "One H atom of 25 eV hits bare monoclinic HfO₂(-111), along the normal, as an ion from a plasma would", "aimed_at": "point 1 of an evenly scattered sequence", "series": "Other records change one of the energy, the projectile, the angle, the aim and the surface.", "method": "Born–Oppenheimer dynamics on r²SCAN forces from plane-wave PAW DFT in VASP, at a cutoff of 400 eV, with the PAW files O_GW_new, Hf_sv_GW and H_GW, the Γ point, Gaussian smearing of 0.08 eV and no dipole correction. Our script moved the atoms by velocity Verlet, with a varying time step. The slab was relaxed in r²SCAN, to forces of 0.03 eV/Å, and starts at rest, with no thermal or zero-point motion. The H arrives as a neutral atom with 25 eV far from the surface, and stands for an ion that has been neutralised on its way in. It starts spin-polarised, and the total spin is free to change. The atoms at the slab's back are on weak springs, with friction and a mass of at least 16 daltons, so that they take up the shock as a deep solid would. Atoms over 4.6 Å to the side of the first contact have a weaker friction, which takes up what would have spread sideways, unless the projectile has touched them or they're off their sites. Spin-polarised states are tried as atoms come loose. They're also tried every 70 steps while a bond is broken. If a trial's state is lower, and the atom or group that gains the moment is loose, that gets the difference back as motion, having been pulled back by too high a state. Otherwise the difference is lost. Whatever comes clear of the slab is taken out of the cell, and its energy is corrected for the rest of its way by calculating it and the slab apart. The run ends 60 fs after the last atom had 1 eV or was on its way out, or at a limit of time or steps. It goes on for up to 510 fs after the hardest collision while a halogen, or a projectile heavier than He, is driven in and most of the energy is potential, since it may then rebound. If a bond has changed, an atom other than H is over 2 Å from its place, or the slab has gained or lost an atom, it's then relaxed with its back held, which is a sudden quench. Any fall to another spin state that VASP made by itself, between trials, counts in the total's error.", "surface": "The slab was cut from the bulk crystal, with 3 trilayers, of which the lowest is held. Its back is bare and relaxed. For this impact it was thickened by 3.2 Å of its crystal. The cell is Hf₄₈O₉₆, over 131 Å², and 12.0 Å thick. Here only 27 atoms count as its back, and the rest are free.", "known_errors": "This is one trajectory, and no yield or mean. The first collision changes smoothly with the aim and the energy, but what leaves and what damage stays can change wholly with a shift of a few tenths of an Å, as a real surface's vibrations would bring. The surface is undamaged, where one under a plasma is soon disordered. The electrons stay in their ground state, so an ion's neutralisation energy and any heating of the electrons are left out. Along the part of its path that lies no more than 1 Å outside the slab, Lindhard and Scharff's formula puts the projectile's loss to them at 6.1 eV (24% of its energy), which is only a rough guide for so slow an atom, and ignores the slab's gap, which should lessen it. The usual cells' sizes and frictions were tested with the learned potential NEP89 and a ZBL repulsion, on 780 impacts of Ar at 25 to 75 eV on 13 surfaces, against cells of about 800 to 1,500 atoms, which for the amorphous ones were wider but no deeper. The projectile's fate was the same in 97%, and the energy that it kept differed by a mean 0.4% of the impact's. Where either cell lost an atom off its top, both lost as many in about 70%. The counts of broken bonds differed by 28% of their mean. This sort of impact hasn't been checked against measurements.", "doubts": ["Some of these results are doubtful; see the notes after them."], "depths": "Depths count down from the host's top, which is the highest atom of its own elements in the slab at rest, outside any loose molecule, and are negative above that. Bonds are judged by distance.", "first_atoms_near_the_line_of_flight_in_r²SCAN": [{"atom": "O", "depth_Å": 1.17, "off_the_line_by_Å": 0.8, "bonded_to": "3 Hf", "its_shortest_bond_Å": 2.07, "Bader_charge_e": -1.32}, {"atom": "Hf", "depth_Å": 1.18, "off_the_line_by_Å": 1.59, "bonded_to": "6 O", "its_shortest_bond_Å": 2.0, "Bader_charge_e": 2.62}, {"atom": "O", "depth_Å": 3.14, "off_the_line_by_Å": 1.78, "bonded_to": "3 Hf", "its_shortest_bond_Å": 2.0, "Bader_charge_e": -1.28}, {"atom": "O", "depth_Å": 5.07, "off_the_line_by_Å": 0.73, "bonded_to": "4 Hf", "its_shortest_bond_Å": 2.14, "Bader_charge_e": -1.36}], "outcome_in_r²SCAN": "The H goes right through the slab, and keeps 23.54 eV (94.2% of its energy). Nothing else leaves within 93 fs. No bond is left broken or new.", "the_trajectory_in_r²SCAN": {"fs": 93, "steps": 262, "its_closest_approaches_Å": {"Hf": 1.37, "O": 0.67}, "what_came_clear": [{"what": "H", "through": "the back", "clear_after_fs": 32, "kinetic_energy_far_away_eV": 23.54, "degrees_from_the_normal": 48, "turned_by_degrees": 48, "cost_of_the_rest_of_its_way_when_taken_out_eV": 0.02}], "greatest_kinetic_energy_of_one_of_the_slab's_atoms_eV": {"O": {"in_the_trajectory": 0.84, "from_a_head-on_collision_of_two_free_atoms": 5.58}, "Hf": {"in_the_trajectory": 0.02, "from_a_head-on_collision_of_two_free_atoms": 0.56}}, "where_the_energy_is_at_the_end_eV": {"the_motion_of_all_that_left": 23.54, "the_motion_of_all_that_stayed": 0.44, "potential_energy": 0.64, "taken_up_by_friction": 0.11, "lost_by_the_total's_error": 0.26}, "some_steps": {"columns": ["fs", "the projectile's depth, Å", "its kinetic energy, eV", "its nearest atom, Å", "the slab's kinetic energy, eV", "the potential energy, eV"], "rows": [[0.1, -2.16, 25.05, "O 3.15", 0.0, -0.05], [1.0, -1.53, 25.1, "O 2.76", 0.0, -0.1], [1.9, -0.9, 25.12, "O 2.22", 0.0, -0.13], [2.9, -0.27, 24.91, "O 1.65", 0.0, 0.07], [3.8, 0.36, 23.97, "O 1.14", 0.0, 1.0], [4.7, 0.99, 21.05, "O 0.83", 0.03, 3.9], [5.7, 1.61, 22.5, "O 0.99", 0.08, 2.36], [6.7, 2.23, 23.97, "O 1.45", 0.1, 0.87], [13.3, 6.55, 23.59, "O 1.46", 0.1, 1.16], [16.0, 8.15, 15.75, "O 0.67", 0.4, 8.74], [19.3, 9.47, 23.07, "O 1.74", 0.89, 0.84], [25.0, 11.76, 21.81, "O 1.35", 0.61, 2.31], [31.6, 14.73, 23.57, "O 3.35", 0.31, 0.77], [71.7, null, null, null, 0.66, 0.42]]}}, "the_hardest_collision": {"about": "The step with the greatest force on the projectile, before anything had left. Its potential energy counts from the slab at rest and the projectile far away, and is a single point in each method on r²SCAN's structures.", "fs": 16.0, "depth_Å": 8.15, "nearest_atom": "O", "distance_Å": 0.67, "r²SCAN_force_eV_per_Å": 47.1, "the_projectile's_kinetic_energy_eV": 15.75, "potential_energy_eV": {"r²SCAN": 8.74, "r²SCAN+rVV10": 8.69, "PBEsol": 8.47, "RPBE": 8.99}, "the_methods'_spread": "0.52 eV, which is 2% of the impact's energy"}, "starting_structure": {"about": "36 atoms at and beneath the first contact, relaxed in r²SCAN. All places are in Cartesian Å, with x and y from the aim, and z from the host's top. The line of flight crosses x = y = 0 at z = 2.00.", "cell": [[11.87, 0.0, 0.0], [-4.945, 11.033, 0.0], [0.0, 0.0, 26.0]], "r²SCAN_gap_on_these_k-points_eV": 4.42, "atoms": ["O 0.83 2.14 0.00", "O -2.49 -2.45 -0.44", "O 3.78 1.22 -0.44", "O -1.90 1.15 -0.56", "O 3.71 -2.53 -0.56", "Hf -0.69 3.01 -0.90", "Hf -1.35 -4.34 -0.90", "Hf 4.92 -0.66 -0.90", "O -0.06 -2.66 -0.96", "O 0.60 4.69 -0.96", "O 0.72 -0.34 -1.17", "Hf -1.30 -0.92 -1.18", "Hf 1.92 1.33 -1.43", "Hf -4.34 -2.35 -1.43", "Hf 1.85 -2.13 -1.48", "Hf -3.76 1.55 -1.48", "O -3.33 -0.46 -1.97", "O 2.93 3.22 -1.97", "O 2.27 -4.14 -1.97", "O 3.08 -0.56 -2.18", "O -2.53 3.12 -2.18", "O 0.24 2.26 -2.50", "O -1.24 -1.28 -3.14", "O 1.46 -2.20 -3.54", "O -4.14 1.48 -3.54", "O 2.26 1.37 -3.76", "Hf -2.99 -0.39 -4.08", "O -1.72 1.22 -4.22", "Hf 2.77 -0.61 -4.30", "Hf -2.83 3.07 -4.30", "Hf 0.22 1.81 -4.49", "O -0.90 3.64 -4.62", "O -1.56 -3.72 -4.62", "Hf -0.30 -2.14 -4.77", "O 0.70 -0.19 -5.07", "O -1.97 -1.20 -5.65"]}, "notes_on_the_results": {"doubts": ["The total energy's final error, of 0.26 eV (1% of the impact's energy), is over a tenth of the little that the projectile lost."]}, "run_times": ["r²SCAN relaxation in VASP (144 atoms): 2,528 s on 32 vCPUs (Intel Xeon).", "single points of a free atom or molecule in VASP, in several spin states (r²SCAN) (1 atoms): 30 s on 16 vCPUs (AMD EPYC).", "a leg of a r²SCAN trajectory in VASP, 6 runs (145 atoms): 2,401 to 7,344 s each on 32 vCPUs (AMD EPYC).", "single points in VASP (r²SCAN, r²SCAN+rVV10, PBEsol, RPBE), 2 runs (144 to 145 atoms): 798 to 1,058 s each on 32 vCPUs (AMD EPYC, Intel Xeon).", "single points of a free atom or molecule in VASP, in several spin states (r²SCAN, r²SCAN+rVV10, PBEsol, RPBE) (1 atoms): 65 s on 16 vCPUs (AMD EPYC).", "r²SCAN single point in VASP, with Bader's charges by critic2 (144 atoms): 340 s on 32 vCPUs (Intel Xeon)."]}